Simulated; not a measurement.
{"material": "I4/mmm OsAl₂(101) on Ia-3 Mg₃P₂(110)", "family": "junctions of semiconductors and insulators", "design": {"substrate": "Mg3P2", "film": "OsAl2", "fit": 1}, "method": "One abrupt interface between two stoichiometric slabs in vacuum, at 0 K, with the film strained to the substrate. Indices are on the axes of each space group's standard setting. Each crystal was relaxed beforehand in r²SCAN+rVV10 in VASP. The learned potential PET-MAD ranked its faces and endings, and with D3 chose the arrangement, and but for magnetic metals and some other magnets set the film's thinning and inner displacements and each slab's far face, which DFT holds as they are. r²SCAN+rVV10 in our DFT code (PAW, 480 eV, dipole correction) relaxed up to 6 Å on each side of the interface, and the same atoms of each slab alone, for up to three pairs of endings. The values are those of the pair with the highest work of separation less the cost of its two cuts, which is the potential's less what the bare slabs gain in DFT. Band edges are those of the unstrained bulk crystals in HSE06, plus any spin–orbit shift from r²SCAN in VASP, lined up by the atoms' potentials in each slab's middle, and followed to the interface along any field there.", "check_against_measurements": {"summary": "The valence offsets were compared with published measurements on 103 pairs, whatever face was measured, and the conduction offsets on 40, many of them derived from measured gaps. They were 0.91 and 0.93 eV off (root mean square). Half of the valence offsets were within 0.38 eV, but 19 missed by over 1 eV, and the worst by 3.9 eV. Sorted afterwards, those with a face that is said to be made neutral by a partly filled plane, or with a warning of a field, did no better than predicting no change, and those with a gap of over 6 eV were about 1.2 eV off. The work and the dipole are unchecked. About a fifth of the library was added after this comparison: most of its magnets, ordered alloys and semimetals, every crystal of over 24 atoms, and those with Pr, Nd or a noble gas.", "properties": {"valence offset": {"bar": "missed, with a mean error in a change of 0.92 eV, against a bar of 0.35 and 1.76 for predicting no change", "least_change_taken_as_resolved": "0.95 eV"}, "conduction offset": {"bar": "missed, with a mean error in a change of 0.70 eV, against a bar of 0.35 and 1.42 for predicting no change", "least_change_taken_as_resolved": "0.95 eV"}}}, "known_limit": "Our DFT code often warns that a k-mesh, which is shifted off Γ, lacks the crystal's symmetry. For 107 bulk crystals with that warning, the HSE06 gaps were within 0.1 eV of VASP's. Its effect on the slabs is untested.", "warnings": ["Only those faces of Mg₃P₂ that have small cells were tried, so it may have one of lower energy.", "Nothing tests how far the two crystals would react in time, or whether this interface could be grown. Other faces, endings or oxygen contents can give very different values."], "caution": "Some of these results are doubtful; see the notes after them.", "substrate": {"formula": "Mg3P2", "space_group": "Ia-3", "lattice_lengths_A": [11.969, 11.969, 11.969], "face": "(110)", "cells_in_the_ending": 1, "outer_planes_before_relaxing": "Mg₃P₃, Mg₃P at 0.5 Å, Mg₄P₃ at 2.3 Å, Mg₂P at 2.5 Å", "on_the_relaxed_bare_face": "each element's outermost atom lies at a depth of 0.0 Å for P and 0.2 Å for Mg", "hse06_gap_eV": 2.23, "r2scan_rvv10_gap_without_spin_orbit_coupling_eV": 1.91, "spin_orbit_coupling_included": false, "bare_ionisation_energy_eV": 5.45, "bare_electron_affinity_eV": 3.21}, "film": {"formula": "OsAl2", "space_group": "I4/mmm", "lattice_lengths_A": [3.149, 3.149, 8.285], "face": "(101)", "cells_in_the_ending": 1, "outer_planes_before_relaxing": "Al, Os at 1.0 Å, Al at 2.0 Å, Al at 2.9 Å", "on_the_relaxed_bare_face": "each element's outermost atom lies at a depth of 0.0 Å for Al and 1.1 Å for Os", "note": "The lattice lengths are the unstrained crystal's, and the bare levels the strained film's.", "hse06_gap_eV": 1.03, "r2scan_rvv10_gap_without_spin_orbit_coupling_eV": 0.5, "spin_orbit_coupling_included": true, "bare_ionisation_energy_eV": 4.31, "bare_electron_affinity_eV": 3.28}, "fit": "8 cells of OsAl₂(101) on 1 of Mg₃P₂(110), with [1-2-1] along [1-1-1], in 101.3 Å² and 292 atoms; the film is strained by −4.5% and −5.0% in the plane and +2.9% along its normal", "values": {"valence_offset_eV": 1.51, "conduction_offset_eV": 0.31, "work_of_separation_J_per_m2": 1.95, "shortest_distance_across_A": 2.34, "interface_dipole_eV": 0.38, "alignment": "staggered (type II), with the lower conduction edge in Mg₃P₂ and the higher valence edge in OsAl₂"}, "standard_errors": {"work_of_separation_J_per_m2": 0.02, "valence_offset_eV": 0.15, "conduction_offset_eV": 0.15, "interface_dipole_eV": 0.19, "shortest_distance_across_A": 0.02}, "definitions": {"valence_offset_eV": "The film's valence edge less the substrate's.", "conduction_offset_eV": "The film's conduction edge less the substrate's.", "work_of_separation_J_per_m2": "The energy to part the interface into two relaxed slabs, with the film still strained.", "shortest_distance_across_A": "The shortest distance between an atom of the substrate and one of the film.", "interface_dipole_eV": "How far joining raises the film's levels against the substrate's, from where a common vacuum level puts them.", "standard_errors": "Rough allowances for tied endings, a field in a slab, charge in r²SCAN's bands or a semimetal's gap on the k-mesh. They aren't statistical, and leave out the method's own error."}, "search": ["the learned potential PET-MAD, with D3's dispersion, relaxed 64 placings of 2 pairs of endings, and has a work of separation of 2.12 J/m² for this one", "Mg₃P₂ ends, before relaxing and in one cell of its face, in Mg₃P₃, Mg₃P at 0.5 Å, Mg₄P₃ at 2.3 Å, Mg₂P at 2.5 Å", "OsAl₂ ends, before relaxing and in one cell of its face, in Al, Os at 1.0 Å, Al at 2.0 Å, Al at 2.9 Å"], "other_endings": ["in the same DFT with Mg₃P₂ ending in Mg₄P₃, Mg₂P at 0.4 Å, Mg₃P₃ at 2.2 Å, Mg₃P at 2.5 Å, which ranks 0.04 J/m² behind: valence offset +1.22 eV, conduction offset +0.02 eV, dipole +0.00 eV and work of separation 1.91 J/m², with a bare ionisation energy of 5.54 eV for Mg₃P₂ and Al–P nearest across (its joined cell's furthest atom, of P, moved 0.61 Å; less sure, for next to no gap in the joined cell and states deep in a bare slab's gap)", "another pair of endings ties with the first, in this ranking or in the potential's alone, so its values could have come first"], "bonding": "shortest distance across 2.34 Å (Al–P, the film's atom first); contacts within 1.17 times their covalent radii and 0.7 Å of both atoms' shortest: Al–P 6.9 per nm² at 2.34–2.58 Å, Os–P 2.0 per nm² at 2.57–2.90 Å, Al–Mg 14.8 per nm² at 2.70–3.02 Å, Os–Mg 8.9 per nm² at 2.76–3.19 Å", "structure": {"cell_A": [[10.365, 0.0, 0.0], [-3.455, 9.772, 0.0], [0.0, 0.0, 57.6]], "symbols": "P Mg Mg Mg P P Mg Mg Mg P Mg Mg P Mg P P Mg P Mg Mg P Mg Mg Mg P P Mg Mg Mg P Mg Mg P Mg P P Mg P Mg Mg P Mg Mg Mg P P Mg Mg Mg P Mg Mg P Mg P P Mg P Mg Mg P Mg Mg Mg P P Mg Mg Mg P Mg Mg P Mg P P Mg P Mg Mg P Mg Mg Mg P P Mg Mg Mg P Mg Mg P Mg P P Mg P Mg Mg Al Os Al Al Os Al Al Os Al Al Os Al Al Os Al Al Os Al Al Os Al Al Os Al Al Os Al Al Os Al Al Os Al Al Os Al Al Os Al Al Os Al Al Os Al Al Os Al Al Os Al Al Os Al Al Os Al Al Os Al Al Os Al Al Os Al Al Os Al Al Os Al Al Os Al Al Os Al Al Os Al Al Os Al Al Os Al Al Os Al Al Os Al Al Os Al Al Os Al Al Os Al Al Os Al Al Os Al Al Os Al Al Os Al Al Os Al Al Os Al Al Os Al Al Os Al Al Os Al Al Os Al Al Os Al Al Os Al Al Os Al Al Os Al Al Os Al Al Os Al Al Os Al Al Os Al Al Os Al Al Os Al Al Os Al Al Os Al Al Os Al Al Os Al Al Os Al Al Os Al Al Os Al Al Os Al Al Os Al Al Os Al", "substrate_atoms": 100, "positions_from_the_learned_potential_A": [[1.97, 6.04, 6.63], [6.28, 9.11, 7.01], [5.91, 1.08, 6.92], [4.4, 5.84, 7.01], [4.92, 3.38, 6.89], [-1.82, 8.32, 6.81], [7.32, 3.67, 7.37], [2.37, 3.72, 7.28], [-0.38, 6.37, 7.16], [8.39, 1.4, 7.05], [-0.86, 9.65, 8.65], [2.41, 7.29, 8.76], [5.07, 7.51, 8.77], [-0.62, 2.53, 8.94], [-1.61, 4.9, 8.98], [1.68, 9.75, 9.03], [7.6, 7.21, 8.96], [1.86, 2.28, 9.23], [4.47, 2.45, 9.27], [7.69, 0.14, 9.27], [-1.57, 8.42, 10.94], [7.55, 3.7, 10.99], [4.53, 6.31, 10.96], [-0.59, 6.02, 11.08], [1.91, 6.34, 11.13], [8.79, 1.45, 11.13], [2.39, 3.88, 11.22], [0.93, 8.78, 11.28], [0.95, 0.95, 11.29], [5.03, 3.8, 11.32], [4.42, 9.77, 12.96], [-2.63, 7.52, 13.02], [8.47, 5.0, 13.04], [4.28, 2.16, 13.18], [5.18, 7.33, 13.24], [1.73, 2.44, 13.24], [-0.83, 2.73, 13.29], [1.89, 9.66, 13.44], [2.63, 7.14, 13.46], [5.94, 4.89, 13.51], [8.8, 1.11, 15.15], [2.49, 3.9, 15.21], [-0.97, 5.87, 15.22], [1.06, 1.01, 15.27], [-1.89, 8.32, 15.35], [5.02, 3.43, 15.35], [0.61, 8.66, 15.44], [5.85, 8.37, 15.49], [6.3, 1.2, 15.49], [1.56, 6.22, 15.55], [6.08, 4.79, 17.19], [9.31, 2.41, 17.25], [1.56, 2.56, 17.27], [2.85, 7.46, 17.41], [5.18, -0.0, 17.47], [-1.73, 4.89, 17.47], [4.06, 2.31, 17.52], [5.35, 7.21, 17.67], [-2.4, 7.36, 17.69], [0.83, 4.98, 17.74], [5.35, 3.55, 19.38], [0.61, 8.57, 19.45], [1.06, 1.4, 19.45], [6.3, 1.11, 19.5], [8.8, 1.45, 19.58], [1.89, 6.34, 19.58], [5.85, 8.76, 19.67], [7.88, 3.9, 19.72], [4.42, 5.87, 19.72], [-1.89, 8.67, 19.78], [1.01, 4.85, 21.41], [4.25, 2.62, 21.43], [4.99, 0.11, 21.44], [7.71, 7.05, 21.65], [1.72, 2.39, 21.73], [5.17, 7.38, 21.67], [2.62, 7.63, 21.74], [-1.54, 4.78, 21.95], [9.54, 2.24, 21.92], [-0.97, 9.72, 22.06], [1.98, 5.95, 23.57], [5.93, 8.78, 23.67], [6.02, 1.07, 23.46], [4.53, 5.85, 23.57], [5.03, 3.43, 23.79], [-2.0, 8.25, 23.88], [7.52, 3.77, 23.86], [2.41, 3.48, 23.92], [-0.46, 6.29, 23.8], [8.49, 1.38, 24.1], [-1.0, 9.32, 25.97], [2.21, 7.13, 25.84], [4.94, 7.31, 25.59], [-0.77, 2.62, 26.08], [-0.62, 5.18, 26.1], [1.45, 9.56, 25.24], [7.56, 6.89, 26.19], [1.8, 1.98, 25.95], [4.44, 2.32, 26.1], [3.96, 9.73, 26.02], [0.32, 2.93, 50.97], [2.38, 1.48, 49.88], [0.05, 1.29, 48.93], [-1.47, 9.69, 47.94], [1.41, 2.16, 46.85], [9.46, 1.96, 45.87], [1.03, 0.59, 44.86], [0.49, 2.82, 43.85], [2.53, 1.4, 42.83], [0.16, 1.2, 41.83], [-0.39, 3.44, 40.82], [1.65, 2.02, 39.8], [9.65, 1.82, 38.8], [1.33, 0.39, 37.79], [0.78, 2.63, 36.77], [2.73, 1.22, 35.77], [0.46, 1.01, 34.76], [-0.09, 3.25, 33.74], [1.85, 1.87, 32.71], [-0.46, 1.67, 31.75], [1.55, 0.25, 30.63], [0.91, 2.57, 29.66], [8.95, 2.34, 28.76], [0.51, 0.88, 27.72], [-0.54, 9.04, 50.97], [1.51, 7.59, 49.88], [-0.81, 7.39, 48.93], [1.12, 6.02, 47.94], [0.54, 8.27, 46.85], [-1.77, 8.07, 45.87], [0.17, 6.69, 44.86], [-0.38, 8.93, 43.85], [1.66, 7.51, 42.83], [-0.7, 7.31, 41.83], [-1.25, 9.55, 40.82], [0.79, 8.12, 39.8], [-1.58, 7.93, 38.8], [0.47, 6.5, 37.79], [-0.08, 8.74, 36.77], [1.87, 7.32, 35.77], [-0.4, 7.12, 34.76], [-0.95, 9.36, 33.74], [0.98, 7.98, 32.73], [-1.32, 7.79, 31.72], [0.69, 6.38, 30.64], [0.05, 8.69, 29.63], [-2.27, 8.45, 28.61], [-0.23, 7.04, 27.65], [2.05, 5.37, 50.97], [4.1, 3.92, 49.88], [1.78, 3.73, 48.93], [3.71, 2.36, 47.94], [3.13, 4.6, 46.85], [0.82, 4.41, 45.87], [2.76, 3.03, 44.86], [2.21, 5.27, 43.85], [4.25, 3.84, 42.83], [1.89, 3.65, 41.83], [1.34, 5.88, 40.82], [3.38, 4.46, 39.8], [1.01, 4.26, 38.8], [3.06, 2.84, 37.79], [2.51, 5.08, 36.77], [4.46, 3.66, 35.77], [2.19, 3.45, 34.76], [1.64, 5.69, 33.74], [3.57, 4.31, 32.74], [1.26, 4.13, 31.72], [3.28, 2.72, 30.64], [2.64, 5.02, 29.66], [0.28, 4.79, 28.69], [2.31, 3.56, 27.63], [4.64, 1.71, 50.97], [6.69, 0.26, 49.88], [4.37, 0.07, 48.93], [2.85, 8.47, 47.94], [5.72, 0.94, 46.85], [3.41, 0.74, 45.87], [1.9, 9.14, 44.86], [4.8, 1.6, 43.85], [6.84, 0.18, 42.83], [1.02, 9.75, 41.83], [3.93, 2.22, 40.82], [5.97, 0.8, 39.8], [3.61, 0.6, 38.8], [2.2, 8.94, 37.79], [5.1, 1.41, 36.77], [3.6, 9.77, 35.77], [1.32, 9.56, 34.76], [4.23, 2.03, 33.74], [6.16, 0.64, 32.74], [3.85, 0.46, 31.72], [2.41, 8.79, 30.67], [5.2, 1.31, 29.67], [2.88, 1.17, 28.66], [1.58, 9.46, 27.58], [3.78, 7.82, 50.97], [5.83, 6.36, 49.88], [3.51, 6.17, 48.93], [5.44, 4.8, 47.94], [4.86, 7.05, 46.85], [2.55, 6.85, 45.87], [4.49, 5.47, 44.86], [3.94, 7.71, 43.85], [5.98, 6.29, 42.83], [3.61, 6.09, 41.83], [3.07, 8.33, 40.82], [5.11, 6.9, 39.8], [2.74, 6.71, 38.8], [4.79, 5.28, 37.79], [4.24, 7.52, 36.77], [6.19, 6.1, 35.77], [3.91, 5.9, 34.76], [3.36, 8.14, 33.74], [5.31, 6.76, 32.74], [2.99, 6.56, 31.75], [5.0, 5.13, 30.7], [4.34, 7.41, 29.7], [2.02, 7.23, 28.69], [4.18, 5.84, 27.54], [6.37, 4.15, 50.97], [8.42, 2.7, 49.88], [6.1, 2.51, 48.93], [8.03, 1.14, 47.94], [7.45, 3.38, 46.85], [5.14, 3.19, 45.87], [7.08, 1.81, 44.86], [6.53, 4.05, 43.85], [8.57, 2.62, 42.83], [6.21, 2.42, 41.83], [5.66, 4.66, 40.82], [7.7, 3.24, 39.8], [5.33, 3.04, 38.8], [7.38, 1.61, 37.79], [6.83, 3.86, 36.77], [8.78, 2.44, 35.77], [6.51, 2.23, 34.76], [5.96, 4.47, 33.74], [7.9, 3.09, 32.74], [5.57, 2.89, 31.76], [7.59, 1.46, 30.71], [6.93, 3.75, 29.78], [4.63, 3.58, 28.67], [6.71, 2.16, 27.75], [8.96, 0.49, 50.97], [-2.81, 8.81, 49.88], [5.23, 8.62, 48.93], [7.17, 7.25, 47.94], [6.59, 9.49, 46.85], [4.27, 9.29, 45.87], [6.21, 7.92, 44.86], [9.12, 0.38, 43.85], [-2.66, 8.73, 42.83], [5.34, 8.53, 41.83], [8.25, 1.0, 40.82], [6.84, 9.35, 39.8], [4.47, 9.15, 38.8], [6.51, 7.72, 37.79], [9.42, 0.19, 36.77], [-2.45, 8.54, 35.77], [5.64, 8.34, 34.76], [8.55, 0.81, 33.74], [7.04, 9.2, 32.72], [4.72, 9.0, 31.77], [6.74, 7.58, 30.68], [9.52, 0.08, 29.73], [3.77, 9.69, 28.78], [5.72, 8.24, 27.69], [-2.27, 6.59, 50.97], [-0.22, 5.14, 49.88], [7.83, 4.95, 48.93], [-0.6, 3.58, 47.94], [-1.18, 5.83, 46.85], [6.87, 5.63, 45.87], [8.81, 4.25, 44.86], [-2.11, 6.49, 43.85], [-0.07, 5.06, 42.83], [7.93, 4.87, 41.83], [7.39, 7.11, 40.82], [-0.94, 5.68, 39.8], [7.06, 5.48, 38.8], [-1.26, 4.06, 37.79], [-1.81, 6.3, 36.77], [0.14, 4.88, 35.77], [8.23, 4.67, 34.76], [7.68, 6.91, 33.74], [-0.73, 5.54, 32.72], [7.32, 5.34, 31.77], [-1.04, 3.92, 30.68], [-1.69, 6.21, 29.68], [6.36, 6.01, 28.8], [8.18, 4.52, 27.72]], "relaxed_positions_A": [[1.97, 6.04, 6.63], [6.28, 9.11, 7.01], [5.91, 1.08, 6.92], [4.4, 5.84, 7.01], [4.92, 3.38, 6.89], [-1.82, 8.32, 6.81], [7.32, 3.67, 7.37], [2.37, 3.72, 7.28], [-0.38, 6.37, 7.16], [8.39, 1.4, 7.05], [-0.86, 9.65, 8.65], [2.41, 7.29, 8.76], [5.07, 7.51, 8.77], [-0.62, 2.53, 8.94], [-1.61, 4.9, 8.98], [1.68, 9.75, 9.03], [7.6, 7.21, 8.96], [1.86, 2.28, 9.23], [4.47, 2.45, 9.27], [7.69, 0.14, 9.27], [-1.57, 8.42, 10.94], [7.55, 3.7, 10.99], [4.53, 6.31, 10.96], [-0.59, 6.02, 11.08], [1.91, 6.34, 11.13], [8.79, 1.45, 11.13], [2.39, 3.88, 11.22], [0.93, 8.78, 11.28], [0.95, 0.95, 11.29], [5.03, 3.8, 11.32], [4.42, 9.77, 12.96], [-2.63, 7.52, 13.02], [8.47, 5.0, 13.04], [4.28, 2.16, 13.18], [5.18, 7.33, 13.24], [1.73, 2.44, 13.24], [-0.83, 2.73, 13.29], [1.89, 9.66, 13.44], [2.63, 7.14, 13.46], [5.94, 4.89, 13.51], [8.8, 1.11, 15.15], [2.49, 3.9, 15.21], [-0.97, 5.87, 15.22], [1.06, 1.01, 15.27], [-1.89, 8.32, 15.35], [5.02, 3.43, 15.35], [0.61, 8.66, 15.44], [5.85, 8.37, 15.49], [6.3, 1.2, 15.49], [1.56, 6.22, 15.55], [6.08, 4.79, 17.19], [9.31, 2.41, 17.25], [1.56, 2.56, 17.27], [2.85, 7.46, 17.41], [5.18, 0.0, 17.47], [-1.73, 4.89, 17.47], [4.06, 2.31, 17.52], [5.35, 7.21, 17.67], [-2.4, 7.36, 17.69], [0.83, 4.98, 17.74], [5.35, 3.55, 19.38], [0.61, 8.57, 19.45], [1.06, 1.4, 19.45], [6.3, 1.11, 19.5], [8.8, 1.45, 19.58], [1.89, 6.34, 19.58], [5.85, 8.76, 19.67], [7.88, 3.9, 19.72], [4.42, 5.87, 19.72], [-1.89, 8.67, 19.78], [1.02, 4.84, 21.43], [4.24, 2.62, 21.44], [5.0, 0.11, 21.44], [7.72, 7.04, 21.67], [1.71, 2.37, 21.75], [5.17, 7.37, 21.66], [2.63, 7.63, 21.76], [-1.54, 4.76, 21.96], [9.53, 2.21, 21.95], [-0.96, 9.7, 22.11], [1.99, 5.94, 23.58], [5.93, 8.77, 23.7], [5.99, 1.06, 23.49], [4.53, 5.86, 23.59], [5.02, 3.42, 23.77], [-1.99, 8.2, 23.9], [7.48, 3.73, 23.82], [2.41, 3.45, 23.95], [-0.46, 6.22, 23.9], [8.48, 1.37, 24.12], [-1.05, 9.31, 26.03], [2.18, 7.14, 25.88], [4.93, 7.32, 25.6], [-0.76, 2.64, 26.11], [-0.42, 5.16, 26.25], [1.4, 9.57, 25.3], [7.55, 6.91, 26.26], [1.86, 1.98, 26.04], [4.46, 2.38, 26.14], [3.93, 9.71, 26.05], [0.3, 2.98, 51.04], [2.35, 1.52, 49.94], [0.03, 1.33, 48.99], [-1.49, 9.74, 48.01], [1.38, 2.21, 46.92], [9.43, 2.01, 45.94], [1.01, 0.63, 44.93], [0.46, 2.87, 43.91], [2.5, 1.45, 42.9], [0.13, 1.25, 41.9], [-0.41, 3.49, 40.88], [1.63, 2.06, 39.87], [9.63, 1.87, 38.87], [1.31, 0.44, 37.85], [0.76, 2.68, 36.84], [2.71, 1.26, 35.84], [0.44, 1.06, 34.82], [-0.12, 3.3, 33.81], [1.84, 1.91, 32.76], [-0.47, 1.71, 31.8], [1.53, 0.27, 30.67], [0.89, 2.6, 29.71], [8.94, 2.38, 28.79], [0.47, 0.9, 27.77], [-0.57, 9.08, 51.04], [1.49, 7.63, 49.94], [-0.84, 7.44, 48.99], [1.1, 6.07, 48.01], [0.52, 8.32, 46.92], [-1.8, 8.12, 45.94], [0.14, 6.74, 44.93], [-0.4, 8.98, 43.91], [1.64, 7.55, 42.9], [-0.73, 7.36, 41.9], [-1.28, 9.6, 40.88], [0.77, 8.17, 39.87], [-1.6, 7.97, 38.87], [0.44, 6.55, 37.85], [-0.11, 8.79, 36.84], [1.84, 7.37, 35.84], [-0.43, 7.16, 34.82], [-0.98, 9.41, 33.81], [0.97, 8.02, 32.78], [-1.33, 7.83, 31.77], [0.67, 6.42, 30.7], [0.03, 8.74, 29.67], [-2.27, 8.48, 28.62], [-0.23, 7.1, 27.7], [2.02, 5.42, 51.04], [4.08, 3.97, 49.94], [1.75, 3.78, 48.99], [3.69, 2.41, 48.01], [3.11, 4.65, 46.92], [0.79, 4.46, 45.94], [2.73, 3.08, 44.93], [2.19, 5.31, 43.91], [4.23, 3.89, 42.9], [1.86, 3.69, 41.9], [1.32, 5.93, 40.88], [3.36, 4.51, 39.87], [0.99, 4.31, 38.87], [3.04, 2.88, 37.85], [2.48, 5.12, 36.84], [4.44, 3.71, 35.84], [2.16, 3.5, 34.82], [1.61, 5.74, 33.81], [3.56, 4.35, 32.79], [1.25, 4.16, 31.77], [3.28, 2.77, 30.69], [2.62, 5.07, 29.73], [0.26, 4.83, 28.71], [2.3, 3.62, 27.67], [4.62, 1.75, 51.04], [6.67, 0.3, 49.94], [4.35, 0.11, 48.99], [2.83, 8.51, 48.01], [5.7, 0.99, 46.92], [3.39, 0.79, 45.94], [1.87, 9.18, 44.93], [4.78, 1.65, 43.91], [6.82, 0.23, 42.9], [1.0, 9.8, 41.9], [3.91, 2.27, 40.88], [5.95, 0.84, 39.87], [3.58, 0.65, 38.87], [2.17, 8.99, 37.85], [5.08, 1.46, 36.84], [3.57, 9.81, 35.84], [1.3, 9.61, 34.82], [4.2, 2.08, 33.81], [6.15, 0.68, 32.79], [3.83, 0.5, 31.77], [2.4, 8.83, 30.71], [5.18, 1.36, 29.7], [2.86, 1.23, 28.66], [1.59, 9.46, 27.63], [3.75, 7.86, 51.04], [5.81, 6.41, 49.94], [3.48, 6.22, 48.99], [5.42, 4.85, 48.01], [4.84, 7.09, 46.92], [2.52, 6.9, 45.94], [4.46, 5.52, 44.93], [3.92, 7.76, 43.91], [5.96, 6.33, 42.9], [3.59, 6.14, 41.9], [3.04, 8.37, 40.88], [5.08, 6.95, 39.87], [2.72, 6.75, 38.87], [4.76, 5.33, 37.85], [4.21, 7.57, 36.84], [6.16, 6.15, 35.84], [3.89, 5.94, 34.82], [3.34, 8.18, 33.81], [5.29, 6.8, 32.79], [2.98, 6.6, 31.8], [4.98, 5.17, 30.75], [4.32, 7.45, 29.74], [2.02, 7.25, 28.73], [4.14, 5.89, 27.59], [6.34, 4.2, 51.04], [8.4, 2.75, 49.94], [6.07, 2.56, 48.99], [8.01, 1.19, 48.01], [7.43, 3.43, 46.92], [5.11, 3.23, 45.94], [7.05, 1.85, 44.93], [6.51, 4.09, 43.91], [8.55, 2.67, 42.9], [6.18, 2.47, 41.9], [5.63, 4.71, 40.88], [7.68, 3.29, 39.87], [5.31, 3.09, 38.87], [7.35, 1.66, 37.85], [6.8, 3.9, 36.84], [8.76, 2.48, 35.84], [6.48, 2.28, 34.82], [5.93, 4.52, 33.81], [7.88, 3.13, 32.79], [5.56, 2.93, 31.81], [7.57, 1.51, 30.75], [6.92, 3.8, 29.81], [4.62, 3.62, 28.67], [6.72, 2.19, 27.76], [8.93, 0.53, 51.04], [-2.83, 8.85, 49.94], [5.21, 8.66, 48.99], [7.14, 7.29, 48.01], [6.56, 9.54, 46.92], [4.25, 9.34, 45.94], [6.19, 7.96, 44.93], [9.1, 0.43, 43.91], [-2.68, 8.78, 42.9], [5.32, 8.58, 41.9], [8.23, 1.04, 40.88], [6.81, 9.39, 39.87], [4.44, 9.2, 38.87], [6.49, 7.77, 37.85], [9.39, 0.24, 36.84], [-2.47, 8.59, 35.84], [5.62, 8.39, 34.82], [8.52, 0.85, 33.81], [7.02, 9.24, 32.78], [4.7, 9.04, 31.82], [6.73, 7.62, 30.71], [9.5, 0.12, 29.78], [3.77, 9.73, 28.8], [5.71, 8.28, 27.74], [-2.29, 6.64, 51.04], [-0.24, 5.19, 49.94], [7.8, 5.0, 48.99], [-0.63, 3.63, 48.01], [-1.21, 5.87, 46.92], [6.84, 5.68, 45.94], [8.78, 4.3, 44.93], [-2.13, 6.54, 43.91], [-0.09, 5.11, 42.9], [7.91, 4.91, 41.9], [7.36, 7.15, 40.88], [-0.96, 5.73, 39.87], [7.04, 5.53, 38.87], [-1.28, 4.1, 37.85], [-1.83, 6.35, 36.84], [0.12, 4.93, 35.84], [8.21, 4.72, 34.82], [7.66, 6.96, 33.81], [-0.75, 5.58, 32.78], [7.3, 5.38, 31.82], [-1.06, 3.95, 30.73], [-1.71, 6.25, 29.72], [6.35, 6.04, 28.81], [8.18, 4.55, 27.73]], "largest_force_eV_per_A": 0.108}, "notes_on_the_results": {"warnings": ["Alone, the slab of OsAl₂ has states deep in its gap, as a face that isn't fully reconstructed does. Its bare levels, the dipole and the work may therefore be far from a real surface's, and so may the line-up where the crystals hardly bond.", "The joined cell has next to no gap in r²SCAN, so the offsets depend on how the states there are filled.", "The joined cell has rearranged, moving an atom of P in Mg₃P₂ by 1.4 Å, and another search could end elsewhere."]}, "run_times": ["structure search with the learned potential PET-MAD and D3 (292 atoms): 766 s on 16 vCPUs (AMD EPYC).", "r²SCAN+rVV10 potentials and edges of a bulk crystal in our DFT code, 2 runs (3 to 40 atoms): 3 to 16 s each on 16 vCPUs (AMD EPYC, Intel Xeon).", "HSE06 band edges of a bulk crystal in our DFT code, 2 runs (3 to 40 atoms): 5 to 53 s each on 16 vCPUs (AMD EPYC, Intel Xeon).", "r²SCAN+rVV10 relaxation of a slab in our DFT code, 5 runs (100 to 292 atoms): 108 to 3,199 s each on 16 vCPUs (Intel Xeon).", "r²SCAN+rVV10 single point of a slab in our DFT code, 5 runs (100 to 292 atoms): 38 to 611 s each on 16 vCPUs (Intel Xeon)."]}